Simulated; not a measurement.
{"material": "amorphous As₂₅Se₆₅.₂Te₉.₈", "family": "chalcogenide glasses", "design": {"Ge": 0, "As": 25, "Sb": 0, "Si": 0, "Ga": 0, "chalcogens": {"Se": 87, "Te": 13}}, "nominal_atomic_percent": {"As": 25, "Se": 65.25, "Te": 9.75}, "method": "One small cell of this glass, which a learned potential quenched from the melt. r²SCAN-D3 in the DFT code relaxed the atoms without spin, in a cell whose volume the potential had set, and HSE06 was run on the result. A gap lies between a cell's highest filled and lowest empty levels at Γ. The gap without tail states leaves about four orbitals per hundred atoms out of each band. The formation energy is from the elements' crystals, with no correction. The quench is many orders of magnitude faster than any real melt's, and the glass has no hydrogen or pores, so a deposited film may be denser or lighter. This composition may crystallise or unmix when it is really melted. In tests r²SCAN-D3 lowered the potential's resting cells by 20 to 75 meV/atom, so the potential's structures are approximate.", "check_against_measurements": "None of these values has been checked against measurements.", "atoms_in_the_cell": {"As": 20, "Se": 52, "Te": 8}, "shows_crystalline_order": false, "formation_energy_ev_per_atom": 0.023, "r2scan_gap_ev": 1.23, "r2scan_gap_without_tail_states_ev": 1.539, "hse06_gap_ev": 1.713, "hse06_gap_without_tail_states_ev": 2.051, "relaxation": {"converged": true, "steps": 40, "energy_change_ev": -3.301, "largest_force_left_ev_per_angstrom": 0.049}, "structure_from_the_learned_potential": {"cubic_cell_side_angstrom": 13.553, "positions_angstrom": {"As": [[13.106, 12.507, 12.224], [7.019, 8.11, 1.242], [3.679, 8.039, 10.167], [12.183, 1.064, 9.535], [7.772, 10.83, 3.409], [3.396, 1.339, 6.22], [12.74, 7.367, 1.564], [8.676, 4.581, 8.709], [3.971, 13.29, 0.159], [10.399, 5.694, 3.921], [5.523, 6.671, 4.109], [6.078, 1.609, 1.946], [11.273, 2.818, 12.189], [10.134, 7.885, 12.647], [5.276, 10.299, 12.343], [10.242, 12.811, 4.527], [3.775, 12.875, 3.742], [12.567, 9.732, 9.261], [6.071, 1.875, 8.307], [4.509, 11.295, 8.975]], "Se": [[13.489, 2.517, 13.141], [9.508, 6.568, 5.993], [6.826, 3.552, 9.852], [13.044, 8.302, 7.349], [2.544, 8.042, 0.207], [2.452, 0.82, 8.425], [12.674, 3.165, 8.468], [1.199, 8.649, 2.027], [4.212, 1.473, 9.829], [4.821, 4.786, 2.729], [8.645, 8.599, 2.962], [6.384, 0.041, 0.138], [8.873, 11.117, 5.551], [10.271, 0.696, 12.857], [3.685, 1.689, 1.577], [12.007, 7.585, 3.852], [11.272, 11.431, 8.013], [1.35, 10.929, 11.761], [1.451, 2.3, 5.209], [7.222, 10.289, 0.223], [9.115, 13.533, 10.928], [1.213, 10.743, 9.435], [5.564, 8.015, 11.669], [7.825, 4.516, 2.925], [9.43, 12.231, 2.332], [10.849, 3.978, 0.722], [4.735, 9.009, 8.237], [6.373, 11.458, 10.494], [7.919, 6.597, 9.811], [0.431, 0.456, 2.068], [10.723, 2.647, 6.272], [5.034, 8.464, 2.594], [12.834, 13.149, 7.685], [0.005, 7.468, 11.146], [0.879, 9.803, 6.228], [9.833, 1.231, 9.048], [3.755, 11.485, 1.775], [4.095, 11.089, 5.378], [5.521, 12.177, 6.918], [11.952, 3.965, 4.736], [11.523, 6.36, 11.289], [6.085, 0.113, 3.868], [11.677, 9.206, 0.387], [9.748, 9.707, 11.114], [4.928, 3.182, 6.615], [4.093, 5.735, 9.577], [1.059, 0.854, 11.95], [13.126, 12.063, 1.079], [0.77, 3.948, 10.003], [7.766, 5.033, 6.483], [2.47, 5.029, 2.509], [1.826, 5.427, 4.737]], "Te": [[3.393, 7.24, 5.595], [2.0, 5.336, 8.231], [8.392, 4.605, 0.502], [1.468, 5.981, 12.687], [13.06, 10.58, 4.233], [0.422, 13.428, 4.579], [9.197, 8.579, 8.87], [8.787, 1.458, 5.002]]}}, "structure_relaxed_by_dft": {"cubic_cell_side_angstrom": 13.553, "positions_angstrom": {"As": [[13.52, 0.027, 12.631], [6.737, 7.898, 0.974], [3.774, 7.704, 9.626], [11.815, 1.406, 9.822], [8.066, 10.481, 3.086], [2.648, 0.907, 7.04], [12.841, 7.969, 1.504], [8.317, 3.945, 8.419], [4.145, 13.434, 13.487], [9.963, 5.486, 3.749], [5.402, 6.656, 4.126], [6.674, 1.44, 1.427], [11.686, 2.813, 13.15], [10.545, 7.912, 12.475], [5.227, 9.994, 11.852], [10.19, 12.492, 4.76], [4.435, 12.799, 3.575], [12.332, 10.462, 9.799], [6.054, 1.058, 8.271], [4.536, 10.755, 8.486]], "Se": [[0.085, 2.947, 0.981], [8.893, 6.175, 5.816], [6.466, 3.022, 9.642], [12.581, 8.821, 7.981], [2.362, 9.05, 0.015], [2.489, 1.758, 9.309], [11.838, 3.662, 8.985], [1.321, 9.02, 2.128], [4.274, 0.257, 9.75], [4.887, 4.699, 2.806], [8.709, 8.253, 2.289], [6.542, 0.049, 13.031], [8.841, 10.582, 5.379], [10.283, 1.28, 0.795], [4.266, 1.776, 1.399], [11.87, 8.337, 3.695], [10.45, 11.793, 8.967], [1.364, 11.932, 11.561], [1.265, 2.349, 5.675], [7.052, 10.024, 13.435], [9.987, 13.412, 12.457], [0.624, 11.924, 9.334], [5.583, 7.701, 11.239], [8.119, 4.125, 3.015], [10.026, 11.776, 2.445], [10.863, 4.907, 0.503], [5.04, 8.493, 7.708], [6.403, 11.114, 10.025], [7.926, 5.888, 9.767], [1.449, 13.327, 2.715], [10.702, 2.537, 6.02], [4.929, 8.414, 2.566], [11.385, 0.064, 7.831], [0.494, 7.697, 10.669], [0.69, 9.639, 6.512], [9.553, 1.378, 10.738], [4.054, 11.58, 1.53], [4.968, 10.782, 4.856], [5.837, 11.846, 6.789], [11.587, 3.769, 4.241], [12.055, 6.583, 11.148], [6.758, 13.365, 3.24], [11.906, 9.598, 13.471], [9.301, 9.216, 10.749], [4.735, 2.031, 6.506], [3.84, 5.354, 9.078], [1.508, 1.859, 13.003], [0.06, 12.292, 1.19], [0.45, 4.09, 9.793], [7.187, 4.656, 6.354], [2.821, 5.36, 1.908], [1.566, 5.491, 3.839]], "Te": [[3.033, 7.123, 5.267], [1.734, 5.257, 7.715], [8.372, 4.74, 0.52], [1.977, 6.788, 12.523], [12.842, 10.514, 4.612], [13.402, 0.516, 4.637], [9.419, 7.753, 8.719], [8.713, 1.187, 5.046]]}}, "run_times": ["a learned potential's quench at 0.5 K/ps in LAMMPS, 4 melts to a run, 4 runs (400 atoms): 4,493 to 4,528 s each on 4 vCPUs (AMD EPYC).", "a learned potential's quench of 6 small cells in LAMMPS (80 atoms): 227 s on 4 vCPUs (AMD EPYC).", "r²SCAN-D3 relaxation, 6 runs (78 to 81 atoms): 218 to 901 s each on 16 vCPUs (AMD EPYC, Intel Xeon).", "r²SCAN-D3 single point, 6 runs (78 to 81 atoms): 10 to 23 s each on 16 vCPUs (AMD EPYC, Intel Xeon).", "HSE06 single point, 6 runs (78 to 81 atoms): 30 to 57 s each on 16 vCPUs (AMD EPYC, Intel Xeon)."]}